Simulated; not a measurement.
{"formula": "Sr2ScHO3", "space_group": "P4/nmm", "property": "Bader charges", "method": {"name": "r²SCAN, with Bader's analysis of the density", "program": "our DFT code", "known_error": "In our tests on over 100 crystals, our DFT code's and VASP's mean charges of an element differed by 0.01 e in the median, and by about 0.3 e at most, in perchlorates, where our DFT code's match a calculation with all the electrons."}, "notes": ["A Bader charge is not an oxidation state: in a salt it's usually smaller, and in an alloy it also counts how the atoms share the space.", "Our own script averages the atoms' charges, and gives any maximum of the density on a bond between two like atoms of a non-metal or metalloid to those atoms.", "The remaining notes are on the crystal's structure and ground state.", "The gap in r²SCAN is typically 20 to 30% too narrow, by our tests."], "values": {"mean_charges_e": {"Sr": 1.57, "Sc": 2.0, "O": -1.46, "H": -0.77}, "mean_basin_volumes_Å3": {"Sr": 18.2, "Sc": 8.4, "O": 15.3, "H": 16.1}}, "structure": {"origin_choice": 2, "cell": {"a": 4.052, "c": 12.995}, "sites": [["Sr", "2c", 0.25, 0.25, 0.1032], ["Sr", "2c", 0.25, 0.25, 0.3747], ["Sc", "2c", 0.25, 0.25, 0.7651], ["O", "2c", 0.25, 0.25, 0.9184], ["O", "4f", 0.75, 0.25, 0.2585], ["H", "2c", 0.25, 0.25, 0.572]], "relaxed_in": "r²SCAN", "starting_structure": "a guess, made by putting other elements into another crystal's structure, and relaxing or resizing it with learned potentials"}, "ground_state": {"method": "r²SCAN", "program": "our DFT code", "energy_above_hull_meV_per_atom": 0, "magnetic_order": "none"}, "run_times": {"this_property": ["Our DFT code, r²SCAN single point with Bader charges (14 atoms, 243 k-points): 10 s on 4 vCPUs (Intel Xeon)."]}}